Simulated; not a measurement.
{"series": "Pairs of a vacancy of In with a defect on a site of P in zinc-blende InP, at the charge 0", "what_changes": "the partner", "about": "These values are gathered from the members' own records, and the series may have further members that aren't given here. A pair of members is compared in the methods that have both. The methods disagree on it if two put it in opposite orders, each by more than any stated margin, and it's otherwise too close to tell if one is within that margin. Signs are counted likewise. A percentage is null where the mean size is within the margin. Agreement between methods doesn't show that they're right.", "quantities": [{"quantity": "the relaxation volume, in Å³", "methods_and_checks": ["Plane-wave PAW DFT, from supercells' stresses, with each method on its own lattice. Against measurements, and as a share of their mean size, HSE06 missed the volumes of 12 dopants in Si, Ge, GaAs and diamond by 20% on average, the pressure shifts of 16 levels in Si, Ge, GaAs and InP by 19%, and the traceless dipoles of 6 defects in Si and diamond by 26%, with every clear sign right. Most of those levels' shifts are largely the band's own. No other host was checked, and so no oxide or nitride."], "members": [{"member": "S on a site of P", "HSE06": -5.8, "DD-r²SCAN": -7.6, "r²SCAN": -13.1}, {"member": "Se on a site of P", "HSE06": -2.7, "DD-r²SCAN": -4.4, "r²SCAN": -9.2}, {"member": "a vacancy of P", "HSE06": -1.3, "DD-r²SCAN": -1.9, "r²SCAN": -2.5}], "agreement": {"margin": 0.7, "all methods": {"on_each_member's_sign": {"agree": 3, "disagree": 0}, "on_each_pair's_order": {"agree": 3, "disagree": 0}}, "DD-r²SCAN against HSE06": {"on_each_member's_sign": {"agree": 3, "disagree": 0}, "on_each_pair's_order": {"agree": 3, "disagree": 0}, "mean_difference": -1.37, "mean_absolute_difference_as_percent_of_the_mean_size": 41.8, "mean_absolute_difference_in_changes_between_members_as_percent_of_their_mean_size": 26.7}, "r²SCAN against HSE06": {"on_each_member's_sign": {"agree": 3, "disagree": 0}, "on_each_pair's_order": {"agree": 3, "disagree": 0}, "mean_difference": -5.0, "mean_absolute_difference_as_percent_of_the_mean_size": 153.1, "mean_absolute_difference_in_changes_between_members_as_percent_of_their_mean_size": 135.6}}}]}